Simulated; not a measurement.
{"formula": "HfZrRh6", "space_group": "P4/mmm", "property": "orbital make-up of the electronic states", "method": {"name": "r²SCAN, with Löwdin's projections of the states", "program": "our DFT code", "known_error": "In our tests on 61 crystals, our DFT code and VASP agreed within 0.05 eV on a centre and 1 point on a share nine times in ten, but another choice of orbitals often changes a share by 10 to 60% of itself, and typically moves a centre by 0.1 eV, or by 0.3 for an early metal's d and 0.7 for a metal's p."}, "notes": ["Our DFT code projects the states on free atoms' orbitals, made orthogonal by Löwdin's method, and our own script averages over energy, so counts and shares are approximate.", "A shell's centre is the mean energy of the middle 80% of its filled states, over all its element's atoms, and its marks are the means around their 10% and 90% points. Its count includes its share of the bonds, so a formally empty shell has one too.", "Energies are from the Fermi level, and states are counted down to −12 eV, or −17 for Hf 5d and Zr 4d. A shell may have gaps between its marks, so its centre is a mean and needn't be a level. Weight in a distant band can pull a mark far out, and the centre too.", "Densities of states are of both spins, and are converged to about 5%, except beside narrow peaks and in dips. Those at the Fermi level are averaged over about 0.1 eV, so beside a steep edge they take in its tail.", "The rest of the states lies in shells that aren't named, such as most elements' outer s, or in no orbital, as between the atoms. Most metals' empty p shells aren't projected on, so their neighbours' counts and shares take in part of that weight.", "These states are calculated without spin–orbit coupling, which would split Hf 5d."], "structure": {"cell": {"a": 5.549, "c": 3.921}, "sites": [["Hf", "1a", 0, 0, 0], ["Zr", "1c", 0.5, 0.5, 0], ["Rh", "2f", 0, 0.5, 0], ["Rh", "4k", 0.2485, 0.2485, 0.5]], "relaxed_in": "r²SCAN", "starting_structure": "a guess, made by putting other elements into another crystal's structure, and relaxing or resizing it with learned potentials"}, "values": {"filled_shells": {"Hf 5d": {"electrons_per_atom": 2.9, "centre_eV": -2.96, "lower_mark_eV": -4.9, "upper_mark_eV": -0.6}, "Zr 4d": {"electrons_per_atom": 2.9, "centre_eV": -2.84, "lower_mark_eV": -4.9, "upper_mark_eV": -0.5}, "Rh 4d": {"electrons_per_atom": 8.2, "centre_eV": -2.62, "lower_mark_eV": -4.6, "upper_mark_eV": -0.8}}, "states_at_the_fermi_level_per_eV_per_atom": 0.76, "mean_states_per_eV_per_atom_in_ranges_from_the_fermi_level": {"−1.5 to 0 eV": 1.27, "−0.3 to 0 eV": 0.99, "0 to 0.3 eV": 0.64, "0 to 1.5 eV": 0.48}, "shares_at_the_fermi_level_percent": {"Rh 4d": 63, "Zr 4d": 9, "Hf 5d": 9, "the rest": 19}, "states_at_the_fermi_level_per_eV_per_atom_of_its_element": {"Hf 5d": 0.52, "Zr 4d": 0.58, "Rh 4d": 0.64}}, "ground_state": {"method": "r²SCAN", "program": "our DFT code", "energy_above_hull_meV_per_atom": 0, "magnetic_order": "none"}, "notes_on_the_results": {"notes": ["Within 1.5 eV of the Fermi level the density of states, per eV and atom and averaged over about 0.1 eV, is highest (1.96) at −1.15 eV. Within 1.5 eV of the Fermi level it is lowest (0.034) at the upper end of that range."]}, "run_times": {"this_property": ["Our DFT code, r²SCAN single point with density of states (8 atoms, 441 k-points, 2,448-point k-mesh for the density of states): 18 s on 16 vCPUs (AMD EPYC)."]}}